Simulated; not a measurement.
{"formula": "Fr2AgGa3F12", "space_group": "R-3m", "property": "orbital make-up of the electronic states", "method": {"name": "r²SCAN, with Löwdin's projections of the states", "program": "our DFT code", "known_error": "In our tests on 61 crystals, our DFT code and VASP agreed within 0.05 eV on a centre and 1 point on a share nine times in ten, but another choice of orbitals often changes a share by 10 to 60% of itself, and typically moves a centre by 0.1 eV, or by 0.3 for an early metal's d and 0.7 for a metal's p."}, "notes": ["Our DFT code projects the states on free atoms' orbitals, made orthogonal by Löwdin's method, and our own script averages over energy, so counts and shares are approximate.", "A shell's centre is the mean energy of the middle 80% of its filled states, over all its element's atoms, and its marks are the means around their 10% and 90% points. Its count includes its share of the bonds, so a formally empty shell has one too.", "What a shell has below the lowest energy that is counted, as in the 2s bands of N, O and F, is left out, so its count can be short.", "Energies are from the valence-band top, and states are counted down to −12 eV, or −17 for Ga 4s. A shell may have gaps between its marks, so its centre is a mean and needn't be a level. Weight in a distant band can pull a mark far out, and the centre too.", "The shares of the highest filled and the lowest empty state are means over any states that are degenerate with them. Those within 0.3 eV can differ, since a flatter band nearby can outweigh that state.", "The values leave out spin–orbit coupling.", "The remaining notes are on the crystal's structure and ground state.", "Nearly all the compounds of Fr from which the hull is built are copies of like elements' compounds, so a missing competing phase is likelier than usual.", "r²SCAN puts Cu's and Ag's filled d levels too high, so such a compound's gap is typically 1 to 2 eV too narrow, and can close."], "caution": "Some of these results are doubtful; see the notes after them.", "values": {"filled_shells": {"Ag 4d": {"electrons_per_atom": 10.0, "centre_eV": -0.53, "lower_mark_eV": -1.9, "upper_mark_eV": 0.0}, "Ga 4s": {"electrons_per_atom": 0.4, "centre_eV": -7.81, "lower_mark_eV": -8.6, "upper_mark_eV": -5.5}, "Ga 4p": {"electrons_per_atom": 0.6, "centre_eV": -5.77, "lower_mark_eV": -7.3, "upper_mark_eV": -4.2}, "F 2p": {"electrons_per_atom": 5.6, "centre_eV": -4.13, "lower_mark_eV": -6.5, "upper_mark_eV": -3.0}}, "shares_within_0.3_eV_of_the_valence_band_top_percent": {"Ag 4d": 84, "F 2p": 15, "the rest": 1}, "shares_within_0.3_eV_of_the_conduction_band_bottom_percent": {"Ga 4s": 23, "F 2p": 6, "Ga 4p": 1, "the rest": 70}, "shares_of_the_highest_filled_state_percent": {"Ag 4d": 83, "F 2p": 16, "the rest": 1}, "shares_of_the_lowest_empty_state_percent": {"Ga 4s": 22, "F 2p": 5, "the rest": 73}}, "structure": {"cell": {"a": 7.369, "c": 18.659}, "sites": [["Fr", "6c", 0, 0, 0.3829], ["Ag", "3a", 0, 0, 0], ["Ga", "9d", 0.5, 0, 0.5], ["F", "18h", 0.1269, 0.8731, 0.1671], ["F", "18h", 0.1678, 0.8322, 0.735]], "relaxed_in": "r²SCAN", "starting_structure": "a guess, made by putting other elements into another crystal's structure, with its cell estimated from like compounds, by learned potentials and a fit to DFT's volumes"}, "ground_state": {"method": "r²SCAN", "program": "our DFT code", "energy_above_hull_meV_per_atom": 0, "magnetic_order": "none"}, "notes_on_the_results": {"notes": ["The rest of the states lies in shells that aren't named, such as most elements' outer s, or in no orbital, as between the atoms. At the conduction-band bottom it is so large that the named shells are a poor description. Most metals' empty p shells aren't projected on, so their neighbours' counts and shares take in part of that weight."]}, "run_times": {"this_property": ["Our DFT code, r²SCAN single point with density of states (18 atoms, 4×4×4 k-mesh, 9×9×9 k-mesh for the density of states): 25 s on 16 vCPUs (Intel Xeon)."]}}